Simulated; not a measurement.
{"property": "nucleation of a metal on a surface: a small cluster, flat against heaped", "metal": "Al", "atoms": 2, "substrate": "bare monoclinic HfO₂(-111)", "series": ["Al clusters on bare monoclinic HfO₂(-111), by the number of atoms", "Clusters of 2 atoms on bare monoclinic HfO₂(-111), by the metal", "Clusters of 2 Al atoms, by the substrate"], "slab": "The slab was cut from the bulk crystal, with 3 trilayers, of which the lowest is held. Its back is bare and relaxed. Its cell has 108 atoms.", "method": "Plane-wave PAW DFT, with a dipole correction, a 2×2 k-mesh and 0.03 eV of Gaussian smearing, from which the energies are extrapolated to none. r²SCAN+rVV10 (cutoff 570 eV) chose the structures. PBEsol (510 eV) and rev-vdW-DF2 (510 eV) relaxed those again wherever they give a value, with no wider search. All are on r²SCAN+rVV10's lattice. HSE06+D3(BJ) (510 eV) gives single points on r²SCAN+rVV10's structures. In the DFT code each final energy had a search for lower electronic states with collinear spins, which doesn't try every magnetic order. There is no spin–orbit, zero-point or thermal term, and no vibrations were calculated. The free atom is in each method's lowest state, which needn't be the real atom's.", "search": "The learned potentials PET-MAD-S v1.6.0 and PET-OMat-S v1.0.0 (with D3) and a third one relaxed 350 random, grown and altered starts, and any that split or came within 4.3 Å of its periodic image was dropped. r²SCAN+rVV10 at 450 eV on a 1×1 k-mesh shifted off Γ began to relax 19 of their low structures, and went on with 8, of which 2 had the full settings. A potential also chose some of the relaxations' steps, but every structure here ends on DFT's own forces (at most 0.06 eV/Å, or 0.08 in the other relaxed methods).", "definitions": "A cluster is heaped if an atom sits on top of others, or stands over 1.2 Å above one and clearly further from the slab, so an upright one counts. Any other is called flat, and can be tilted, puckered or even three-dimensional. Either may be a saddle. One under which a bond of the slab has parted counts apart, as reacted. Reactions, alloying and defects weren't searched for. But for their difference, the energies are of the lower of flat and heaped, and a positive binding is a gain.", "known_errors": "This method missed our own marks against measurements. In r²SCAN+rVV10, dimers' binding on metals had a median error of 47% (0.09 eV; always guessing the measured median gives 34%), too strong in 6 of 14, with the right sign in 10 of 11 changes over 0.1 eV. Lone atoms' binding, nearly all on metals, had a median error of 26% (0.53 eV; always guessing the measured median gives 15%), too strong in 21 of 26, with the right sign in 48 of 62 changes over 0.1 eV. Whether the flat cluster of six is the lower gave the observed wetting in 50 of 59 pairs, and wrongly said 'wets' in 9 and 'does not wet' in 0, while guessing that metals alone are wetted gets 50. No nitride, silica or passivated face was among these. A search of twice the effort from another seed, on 25 random pairs of this sort, ended over 0.1 eV lower for 8 of 129 structures and as much higher for 1 (by at most 1.2 eV, or 11% of that one's binding against free atoms). It found 6 forms that the first hadn't, and missed 3. With a denser mesh (and a metal one layer thicker) or a wider sheet, the binding per atom of 12 clusters of four against free atoms moved by at most 0.09 eV (2%). Heaped less flat moved by at most 0.11 eV (10% of its mean size), but for one case whose new search missed the lowest heap, by 2.0 eV.", "doubts": ["Some of these results are doubtful; see the notes after them."], "energies_eV": {"heaped less flat, for the whole cluster (positive if flat is lower)": {"r²SCAN+rVV10": 0.91, "PBEsol": 0.93, "rev-vdW-DF2": 0.67, "HSE06+D3(BJ)": 0.82}, "binding per atom, against lone adatoms": {"r²SCAN+rVV10": 0.11, "PBEsol": 0.17, "rev-vdW-DF2": 0.08, "HSE06+D3(BJ)": 0.15}, "binding of the last atom, against a lone adatom": {"r²SCAN+rVV10": 0.22, "PBEsol": 0.35, "rev-vdW-DF2": 0.17, "HSE06+D3(BJ)": 0.3}, "energy per atom over the bulk metal": {"r²SCAN+rVV10": 1.21, "PBEsol": 1.25, "rev-vdW-DF2": 1.12}, "binding per atom, against free atoms": {"r²SCAN+rVV10": 2.53, "PBEsol": 2.56, "rev-vdW-DF2": 2.23, "HSE06+D3(BJ)": 2.52}}, "agreement_on_the_sign": {"heaped less flat, for the whole cluster (positive if flat is lower)": "all 4 methods agree", "binding per atom, against lone adatoms": "all 4 methods agree"}, "changes_of_form": ["Of the heaped structures that r²SCAN+rVV10 followed, 4 became flat. So the one that is given may be barely stable, or a saddle."], "structures_in_r²SCAN+rVV10": {"surface_cell_ang": [[11.87, 0.0], [-4.94, 11.03]], "flat": {"shape": "a line", "raised_atoms": 0, "distances_between_neighbours_ang": [2.45], "each_atom's_nearest_in_the_slab_ang": ["O 2.16", "O 1.76, O 1.88"], "heights_over_the_clean_slab's_highest_atom_but_H_ang": [1.04, 0.65], "largest_move_of_a_slab_atom_but_H_ang": 0.59, "bader_charge_e": 1.2, "atoms'_Hirshfeld_moments_muB": [0.0, 0.0], "moment_of_the_cell_muB": 0.0, "highest_filled_and_lowest_empty_level_on_the_mesh_from_the_vacuum_eV": [-4.12, -2.82], "binding_within_the_cluster_lifted_off_and_frozen_eV": 1.69, "binding_of_that_frozen_cluster_to_the_slab_eV": 3.38, "distance_to_its_periodic_image_ang": 9.5, "atoms_from_its_middle_ang": ["Al -1.19 0.21 0.19", "Al 1.19 -0.21 -0.19"], "nearest_slab_atoms_ang": ["O 2.09 1.15 -0.84", "O 1.94 -1.35 -1.50", "O -0.36 0.04 -1.79", "Hf -2.66 0.53 -2.15", "Hf -0.27 -2.06 -1.93", "Hf 0.35 2.12 -1.76", "Hf 3.13 0.33 -2.42"]}, "heaped": {"shape": "a line", "raised_atoms": 1, "distances_between_neighbours_ang": [2.7], "each_atom's_nearest_in_the_slab_ang": ["O 1.90, O 1.98", "O 2.95, Hf 3.21"], "heights_over_the_clean_slab's_highest_atom_but_H_ang": [1.0, 2.27], "largest_move_of_a_slab_atom_but_H_ang": 0.24, "bader_charge_e": 0.76, "atoms'_Hirshfeld_moments_muB": [0.1, -0.1], "moment_of_the_cell_muB": 0.0, "highest_filled_and_lowest_empty_level_on_the_mesh_from_the_vacuum_eV": [-4.12, -3.04], "binding_within_the_cluster_lifted_off_and_frozen_eV": 1.63, "binding_of_that_frozen_cluster_to_the_slab_eV": 2.53, "distance_to_its_periodic_image_ang": 10.1, "atoms_from_its_middle_ang": ["Al -0.06 -1.19 -0.64", "Al 0.06 1.19 0.64"], "nearest_slab_atoms_ang": ["O 1.28 -0.27 -1.62", "O -1.31 -1.04 -2.17", "Hf -0.19 0.98 -2.56", "Hf -0.75 -3.19 -2.71", "O 1.27 -2.56 -2.96"]}}, "states_in_HSE06+D3(BJ)": {"flat": {"moment_of_the_cell_muB": 0.0, "highest_filled_and_lowest_empty_level_on_the_mesh_from_the_vacuum_eV": [-4.25, -2.51]}, "heaped": {"moment_of_the_cell_muB": 0.0, "highest_filled_and_lowest_empty_level_on_the_mesh_from_the_vacuum_eV": [-4.26, -2.85]}, "clean slab": {"band_edges_from_the_vacuum_on_a_2x2_mesh_through_Gamma_eV": [-7.52, -1.91]}, "D3's_part_of_heaped_less_flat_which_can_jump_with_coordination_eV": 0.06}, "lone_adatom": {"binding_against_the_free_atom_eV": {"r²SCAN+rVV10": 2.42, "PBEsol": 2.38, "rev-vdW-DF2": 2.15, "HSE06+D3(BJ)": 2.37}, "in_r²SCAN+rVV10": {"each_atom's_nearest_in_the_slab_ang": ["O 1.85, O 2.13"], "heights_over_the_clean_slab's_highest_atom_but_H_ang": [0.69], "largest_move_of_a_slab_atom_but_H_ang": 0.27, "bader_charge_e": 0.68, "atoms'_Hirshfeld_moments_muB": [0.2], "moment_of_the_cell_muB": 1.0, "highest_filled_and_lowest_empty_level_on_the_mesh_from_the_vacuum_eV": [-4.14, -3.0]}}, "free_atom's_unpaired_electrons": {"r²SCAN+rVV10": 1.0, "PBEsol": 1.0, "rev-vdW-DF2": 1.0, "HSE06+D3(BJ)": 1.0}, "bulk_metal_cohesive_energy_eV": {"r²SCAN+rVV10": 3.74, "PBEsol": 3.81, "rev-vdW-DF2": 3.35}, "clean_slab_in_r²SCAN+rVV10": {"band_edges_from_the_vacuum_on_a_2x2_mesh_through_Gamma_eV": [-6.84, -2.35]}, "notes_on_the_results": {"doubts": ["With 1 Al a reacted structure lies lower in r²SCAN+rVV10, so the intact ones that the energies use are only metastable."]}, "run_times": ["relaxations with a learned potential, and not DFT, 5 runs (109 to 110 atoms): 1 to 21 s each on one shared H100.", "search for a cluster's structures on the learned potential PET-MAD-S v1.6.0, 2 runs (109 to 110 atoms): 488 to 1,176 s each on 8 vCPUs (AMD EPYC).", "search for a cluster's structures on the learned potential PET-OMat-S v1.0.0, 2 runs (109 to 110 atoms): 226 to 395 s each on 8 vCPUs (AMD EPYC).", "r²SCAN+rVV10 points of a first look at a cluster, in the DFT code, 12 runs (109 to 110 atoms): 121 to 657 s each on 8 vCPUs (AMD EPYC, Intel Xeon).", "r²SCAN+rVV10 points of a first look at a cluster (first steps chosen on PET-MAD-S v1.6.0, corrected to them), in the DFT code, 9 runs (109 to 110 atoms): 158 to 507 s each on 8 vCPUs (AMD EPYC, Intel Xeon).", "r²SCAN+rVV10 points of a first look at a cluster (first steps chosen on PET-OMat-S v1.0.0, corrected to them), in the DFT code, 8 runs (109 to 110 atoms): 190 to 646 s each on 8 vCPUs (AMD EPYC, Intel Xeon).", "r²SCAN+rVV10 points that relax a cluster (first steps chosen on PET-MAD-S v1.6.0, corrected to them), in the DFT code, 4 runs (109 to 110 atoms): 274 to 1,932 s each on 8 vCPUs (AMD EPYC, Intel Xeon).", "r²SCAN+rVV10 points that relax a cluster (first steps chosen on PET-OMat-S v1.0.0, corrected to them), in the DFT code, 5 runs (109 to 110 atoms): 239 to 2,319 s each on 8 vCPUs (AMD EPYC, Intel Xeon).", "r²SCAN+rVV10 points that relax a cluster, in the DFT code, 4 runs (109 to 110 atoms): 81 to 1,599 s each on 8 vCPUs (AMD EPYC, Intel Xeon).", "r²SCAN+rVV10 points that relax a cluster, with the search for lower states (first steps chosen on PET-MAD-S v1.6.0, corrected to them), in the DFT code, 2 runs (109 to 110 atoms): 681 to 802 s each on 16 vCPUs (AMD EPYC).", "r²SCAN+rVV10 points that relax a cluster, with the search for lower states, in the DFT code, 2 runs (109 to 110 atoms): 690 to 2,419 s each on 16 vCPUs (AMD EPYC).", "PBEsol points that relax a cluster, with the search for lower states (first steps chosen on PET-MAD-S v1.6.0, corrected to them), in the DFT code, 2 runs (109 to 110 atoms): 575 to 584 s each on 16 vCPUs (Intel Xeon).", "rev-vdW-DF2 points that relax a cluster, with the search for lower states (first steps chosen on PET-MAD-S v1.6.0, corrected to them), in the DFT code, 2 runs (109 to 110 atoms): 916 to 1,468 s each on 16 vCPUs (Intel Xeon).", "HSE06+D3(BJ) single point, with no result as it ran out of memory, 2 runs: 3,357 to 3,733 s each on 32 vCPUs (AMD EPYC 9755, Intel Xeon).", "HSE06+D3(BJ) single point of a cluster on its slab, with the search for lower states, in the DFT code, 2 runs (110 atoms): 3,307 to 6,067 s each on 60 vCPUs (AMD EPYC, Intel Xeon).", "r²SCAN+rVV10 single points of a cluster lifted off its slab, with the search for lower states, in the DFT code, 2 runs (2 atoms): 93 to 209 s each on 8 vCPUs (AMD EPYC).", "PBEsol points that relax a cluster, with the search for lower states, in the DFT code (110 atoms): 2,405 s on 16 vCPUs (Intel Xeon).", "rev-vdW-DF2 points that relax a cluster, with the search for lower states, in the DFT code (110 atoms): 2,771 s on 16 vCPUs (Intel Xeon).", "r²SCAN+rVV10 relaxation of a clean slab (108 atoms): 353 s on 16 vCPUs (AMD EPYC).", "test of whether clusters break a slab's bonds, on the learned potential PET-MAD-S v1.6.0 (112 atoms): 277 s on 4 vCPUs (AMD EPYC).", "test of whether clusters break a slab's bonds, on the learned potential PET-OMat-S v1.0.0 (112 atoms): 175 s on 4 vCPUs (AMD EPYC).", "drawing of a cluster's random starts, 14 runs (109 to 114 atoms): 2 to 4 s each on 4 vCPUs (AMD EPYC, Intel Xeon).", "r²SCAN+rVV10 points that relax a cluster, with the search for lower states (first steps chosen on PET-OMat-S v1.0.0, corrected to them), in the DFT code (109 atoms): 574 s on 16 vCPUs (AMD EPYC).", "PBEsol relaxation of a clean slab, 2 runs (108 atoms): 50 to 159 s each on 16 vCPUs (AMD EPYC).", "rev-vdW-DF2 relaxation of a clean slab, 2 runs (108 atoms): 60 to 187 s each on 16 vCPUs (AMD EPYC).", "HSE06+D3(BJ) single point of a cluster on its slab, with the search for lower states, in the DFT code (109 atoms): 2,193 s on 32 vCPUs (AMD EPYC).", "r²SCAN+rVV10 single point of a clean slab, with the search for lower states, in the DFT code (108 atoms): 292 s on 16 vCPUs (AMD EPYC).", "r²SCAN+rVV10 states of a free atom in the DFT code (1 atoms): 332 s on 8 vCPUs (AMD EPYC).", "r²SCAN+rVV10 relaxation of a bulk metal in the DFT code (1 atoms): 8 s on 8 vCPUs (AMD EPYC).", "r²SCAN+rVV10 single point of a clean slab, for its band edges, in the DFT code (108 atoms): 10 s on one H200.", "PBEsol single point of a clean slab, with the search for lower states, in the DFT code (108 atoms): 125 s on 16 vCPUs (AMD EPYC).", "PBEsol states of a free atom in the DFT code (1 atoms): 78 s on 8 vCPUs (AMD EPYC).", "PBEsol relaxation of a bulk metal in the DFT code (1 atoms): 6 s on 8 vCPUs (AMD EPYC).", "rev-vdW-DF2 single point of a clean slab, with the search for lower states, in the DFT code (108 atoms): 132 s on 16 vCPUs (AMD EPYC).", "rev-vdW-DF2 states of a free atom in the DFT code (1 atoms): 164 s on 8 vCPUs (AMD EPYC).", "rev-vdW-DF2 relaxation of a bulk metal in the DFT code (1 atoms): 9 s on 8 vCPUs (AMD EPYC).", "HSE06+D3(BJ) single point of a clean slab, with the search for lower states, in the DFT code (108 atoms): 84 s on one H200.", "HSE06+D3(BJ) states of a free atom in the DFT code (1 atoms): 80 s on 8 vCPUs (AMD EPYC).", "HSE06+D3(BJ) single point of a clean slab, for its band edges, in the DFT code (108 atoms): 15 s on one H200."]}